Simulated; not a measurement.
{"formula": "Ra5SrS6", "space_group": "C2/m", "property": "Bader charges", "method": {"name": "r²SCAN+rVV10, with Bader's analysis of the density", "program": "our DFT code", "known_error": "In our tests on over 100 crystals, our DFT code's and VASP's mean charges of an element differed by 0.01 e in the median, and by about 0.3 e at most, in perchlorates, where our DFT code's match a calculation with all the electrons."}, "notes": ["A Bader charge is not an oxidation state: in a salt it's usually smaller, and in an alloy it also counts how the atoms share the space.", "Our own script averages the atoms' charges, and gives any maximum of the density on a bond between two like atoms of a non-metal or metalloid to those atoms.", "The values leave out spin–orbit coupling.", "The remaining notes are on the crystal's structure and ground state.", "Nearly all the compounds of Ra from which the hull is built are copies of like elements' compounds, so a missing competing phase is likelier than usual.", "The gap in r²SCAN+rVV10 is typically 20 to 30% too narrow, by our tests.", "With spin–orbit coupling a gap in r²SCAN+rVV10 is usually too narrow, so it needn't be nearer the real one than the gap without."], "values": {"mean_charges_e": {"Ra": 1.49, "Sr": 1.55, "S": -1.5}, "mean_basin_volumes_Å3": {"Ra": 32.0, "Sr": 20.6, "S": 38.4}}, "structure": {"cell": {"a": 7.961, "b": 13.779, "c": 7.949, "beta": 109.51}, "sites": [["Ra", "2a", 0, 0, 0], ["Ra", "4g", 0, 0.3326, 0], ["Ra", "4h", 0, 0.1664, 0.5], ["Sr", "2d", 0, 0.5, 0.5], ["S", "4i", 0.2613, 0, 0.7432], ["S", "8j", 0.2405, 0.3401, 0.7421]], "relaxed_in": "r²SCAN+rVV10", "starting_structure": "a guess, made by putting other elements into another crystal's structure, with its cell estimated from like compounds, by learned potentials and a fit to DFT's volumes"}, "ground_state": {"method": "r²SCAN+rVV10", "program": "our DFT code", "energy_above_hull_meV_per_atom": 20, "magnetic_order": "none"}, "run_times": {"this_property": ["Our DFT code, r²SCAN+rVV10 single point with Bader charges (12 atoms, 96 k-points): 13 s on 16 vCPUs (Intel Xeon)."]}}